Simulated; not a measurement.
{"formula": "Fr2AgAlF6", "space_group": "Fm-3m", "property": "elastic stiffness", "method": {"name": "r²SCAN, from the stresses under strains of about 1% with the atoms relaxed, at 0 K", "program": "dft", "known_error": "In our tests of r²SCAN on semiconductors and insulators without moments, the bulk modulus was typically 6% from the measured one (167 crystals), and the shear modulus 4%, mostly too high (57)."}, "notes": ["The constants are the independent ones, in Voigt's notation.", "The first three moduli are a polycrystal's, as Hill's means of Reuss's and Voigt's bounds, and they give the sound speeds and the Debye temperature. The hydrostatic bulk modulus is a single crystal's, in the limit of zero pressure. The minimum conductivity is Cahill's estimate of what vibrations alone would carry in the same solid fully disordered, at high temperature, and isn't the crystal's.", "An elastically stable crystal can still have unstable vibrations.", "The values leave out spin–orbit coupling.", "The remaining notes are on the crystal's structure and ground state.", "Nearly all the compounds of Fr from which the hull is built are copies of like elements' compounds, so a missing competing phase is likelier than usual.", "r²SCAN puts Cu's and Ag's filled d levels too high, so such a compound's gap is typically 1 to 2 eV too narrow, and can close."], "caution": "Some of these results are doubtful; see the notes after them.", "values": {"bulk_modulus_GPa": 50.4, "shear_modulus_GPa": 7.0, "young_modulus_GPa": 20.2, "poisson_ratio": 0.43, "elastically_stable": true, "elastic_constants_GPa": {"C11": 51.5, "C12": 49.9, "C44": 19.8}, "density_g_per_cm3": 6.74, "hydrostatic_bulk_modulus_GPa": 50.4, "bulk_modulus_bounds_GPa": [50.4, 50.4], "shear_modulus_bounds_GPa": [1.9, 12.2], "universal_anisotropy_index": 27, "bulk_over_shear_modulus": 7.16, "young_moduli_along_x_y_z_GPa": [2.4, 2.4, 2.4], "linear_compressibilities_along_x_y_z_per_TPa": [6.61, 6.61, 6.61], "longitudinal_sound_speed_km_per_s": 2.98, "transverse_sound_speed_km_per_s": 1.02, "mean_sound_speed_km_per_s": 1.16, "debye_temperature_K": 134, "minimum_lattice_thermal_conductivity_W_per_m_K": 0.42}, "structure": {"cell": {"a": 8.813}, "sites": [["Fr", "8c", 0.25, 0.25, 0.25], ["Ag", "4a", 0, 0, 0], ["Al", "4b", 0.5, 0.5, 0.5], ["F", "24e", 0.2918, 0, 0]], "relaxed_in": "r²SCAN", "starting_structure": "a guess, made by putting other elements into another crystal's structure, with its cell estimated from like compounds, by learned potentials and a fit to DFT's volumes"}, "ground_state": {"method": "r²SCAN", "program": "dft", "energy_above_hull_meV_per_atom": 0, "magnetic_order": "none"}, "notes_on_the_results": {"notes": ["The crystal is so anisotropic that its polycrystal's shear modulus, and what follows from that, is only a rough guide. The stiffness against a strain in the proportions ε₁ = ε₂ = −0.5, ε₃ = 1 is so near zero that a small error could make the crystal unstable."]}, "run_times": {"this_property": ["r²SCAN relaxation in a fixed cell for the elastic constants, 3 runs (10 atoms, 5×5×5 k-mesh): from 13 s (2 steps) to 65 s (5 steps) on 4 vCPUs (Intel Xeon), summing to 2.3 min."]}}